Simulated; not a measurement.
{"material": "P-3m1 Ta₂C(0001) on P6₃mc ZnO(10-10)", "family": "metals on semiconductors and insulators", "design": {"substrate": "ZnO", "film": "Ta2C", "fit": 1}, "method": "One abrupt interface between two stoichiometric slabs in vacuum, at 0 K, with the film strained to the substrate. Indices are on the axes of each space group's standard setting. Each crystal was relaxed beforehand in r²SCAN+rVV10 in VASP. The learned potential PET-MAD ranked its faces and endings, and with D3 chose the arrangement, and but for magnetic metals and some other magnets set the film's thinning and inner displacements and each slab's far face, which DFT holds as they are. r²SCAN+rVV10 in our DFT code (PAW, 480 eV, dipole correction) relaxed up to 6 Å on each side of the interface, and the same atoms of each slab alone, for up to three pairs of endings. The values are those of the pair with the highest work of separation less the cost of its two cuts, which is the potential's less what the bare slabs gain in DFT. Band edges are those of the unstrained bulk crystals in HSE06, plus any spin–orbit shift from r²SCAN in VASP, lined up by the atoms' potentials in each slab's middle, and followed to the interface along any field there.", "check_against_measurements": {"summary": "The barriers were compared with published measurements on 249 pairs, whatever face was measured and with a pair's two barriers related by its measured gap, and were 0.45 eV off for electrons and 0.53 for holes (root mean square), with the largest misses on wide gaps. Their differences between two substrates under one metal beat predicting none, though for electrons only narrowly without the gaps of over 5 eV, but those between two metals on one substrate didn't: they were 0.44 eV off against 0.38, though 70% of those measured at 0.2 eV or more had the right sign. The works were compared with those of 62 pairs, mostly from liquid drops on ceramics or glass and then raised by 28% (the median by which the solid metals' calculated surface energies exceed their liquids' measured surface tensions), and were 0.76 J/m² too high on average, most of all on nitrides, SiC and diamond, and their differences were worse than predicting none (1.04 against 0.54 J/m²). The dipole is unchecked. Where two metals' barriers were calculated to differ by 0.65 eV or more, the measured difference was typically a third of that, so a ranking of metals is the calculation's, and may not hold in real contacts. The 25 electron barriers that were calculated at 0.6 eV or less, with 1.5 eV or more for holes, were 0.5 eV too low on average. About a fifth of the library was added after this comparison: most of its magnets, ordered alloys and semimetals, every crystal of over 24 atoms, and those with Pr, Nd or a noble gas. Eleven electron barriers with those metals, seven of them Cr's, were then 0.77 eV off, or 0.43 without Cr on BN, which was 2.2 eV too low. Three more were stopped unfinished.", "properties": {"electron barrier": {"bar": "missed, with an error in a change of substrate of 0.63 eV, against a bar of 0.40 and 1.31 for predicting no change", "least_change_taken_as_resolved": "0.65 eV"}, "hole barrier": {"bar": "missed, with an error in a change of substrate of 0.80 eV, against a bar of 0.40 and 1.71 for predicting no change", "least_change_taken_as_resolved": "0.8 eV"}}, "failed": {"a barrier's change between two metals on one substrate": "an error of 0.44 eV, against a bar of 0.40 and 0.38 for predicting no change", "work of separation": "an error in a change of 1.04 J/m², against a bar of 0.45 and 0.54 for predicting no change"}}, "known_limit": "Against measurements of liquid metals on crystals with a gap, this method's works of separation did worse than predicting no change. They are those of ideal, clean faces, and can be many times the measured ones, above all on diamond, SiC and nitrides.", "warnings": ["Nothing tests how far the two crystals would react in time, or whether this interface could be grown. Other faces, endings or oxygen contents can give very different values."], "caution": "Some of these results are doubtful; see the notes after them.", "substrate": {"formula": "ZnO", "space_group": "P6_3mc", "lattice_lengths_A": [3.232, 3.232, 5.202], "face": "(10-10)", "cells_in_the_ending": 1, "outer_planes_before_relaxing": "ZnO, ZnO at 0.9 Å, ZnO at 2.8 Å", "on_the_relaxed_bare_face": "each element's outermost atom lies at a depth of 0.0 Å for O and 0.3 Å for Zn", "hse06_gap_eV": 2.52, "r2scan_rvv10_gap_without_spin_orbit_coupling_eV": 1.19, "spin_orbit_coupling_included": true, "bare_ionisation_energy_eV": 7.07, "bare_electron_affinity_eV": 4.55}, "film": {"formula": "Ta2C", "space_group": "P-3m1", "lattice_lengths_A": [3.103, 3.103, 4.935], "face": "(0001)", "cells_in_the_ending": 1, "outer_planes_before_relaxing": "Ta, C at 1.3 Å, Ta at 2.5 Å", "on_the_relaxed_bare_face": "each element's outermost atom lies at a depth of 0.0 Å for Ta and 1.2 Å for C", "note": "The lattice lengths are the unstrained crystal's, and the bare levels the strained film's.", "bare_work_function_eV": 5.05}, "fit": "2 cells of Ta₂C(0001) on 1 of ZnO(10-10), with [11-20] along [1-210], in 16.8 Å² and 50 atoms; the film is strained by +4.2% and −3.2% in the plane and +0.0% along its normal", "values": {"electron_barrier_eV": -0.06, "hole_barrier_eV": 2.58, "work_of_separation_J_per_m2": 3.37, "shortest_distance_across_A": 2.02, "interface_dipole_eV": 0.56}, "standard_errors": {"electron_barrier_eV": 0.2, "hole_barrier_eV": 0.2, "interface_dipole_eV": 0.2}, "definitions": {"electron_barrier_eV": "The substrate's conduction edge less the Fermi level.", "hole_barrier_eV": "The Fermi level less the substrate's valence edge.", "work_of_separation_J_per_m2": "The energy to part the interface into two relaxed slabs, with the film still strained.", "shortest_distance_across_A": "The shortest distance between an atom of the substrate and one of the film.", "interface_dipole_eV": "How far joining raises the film's levels against the substrate's, from where a common vacuum level puts them.", "standard_errors": "Rough allowances for tied endings, a field in a slab, charge in r²SCAN's bands or a semimetal's gap on the k-mesh. They aren't statistical, and leave out the method's own error."}, "search": ["the learned potential PET-MAD, with D3's dispersion, relaxed 32 placings, and has a work of separation of 3.62 J/m² for this one", "ZnO ends, before relaxing and in one cell of its face, in ZnO, ZnO at 0.9 Å, ZnO at 2.8 Å", "Ta₂C ends, before relaxing and in one cell of its face, in Ta, C at 1.3 Å, Ta at 2.5 Å"], "other_endings": [], "bonding": "shortest distance across 2.02 Å (Ta–O, the film's atom first); contacts within 1.17 times their covalent radii and 0.7 Å of both atoms' shortest: Ta–O 5.9 per nm² at 2.02 Å, Ta–Zn 11.9 per nm² at 2.78 Å", "structure": {"cell_A": [[3.232, 0.0, 0.0], [0.0, 5.202, 0.0], [0.0, 0.0, 48.0]], "symbols": "Zn O Zn O Zn O Zn O Zn O Zn O Zn O Zn O Zn O Zn O Zn O Zn O Zn O Zn O Zn O Zn O Ta C Ta Ta C Ta Ta C Ta Ta C Ta Ta C Ta Ta C Ta", "substrate_atoms": 32, "positions_from_the_learned_potential_A": [[1.61, 5.03, 6.85], [1.61, 3.22, 6.53], [3.23, 2.61, 7.33], [3.23, 0.64, 7.46], [3.23, 5.19, 9.36], [3.23, 3.23, 9.29], [1.62, 2.62, 10.2], [1.61, 0.64, 10.24], [1.62, 0.0, 12.09], [1.62, 3.23, 12.09], [3.23, 2.6, 13.02], [3.23, 0.63, 13.02], [3.23, 0.0, 14.89], [3.23, 3.23, 14.89], [1.62, 2.6, 15.82], [1.62, 0.63, 15.82], [1.62, 0.0, 17.69], [1.62, 3.23, 17.69], [3.23, 2.6, 18.62], [3.23, 0.63, 18.62], [3.23, 0.0, 20.49], [3.23, 3.23, 20.49], [1.62, 2.6, 21.42], [1.62, 0.63, 21.42], [1.62, 5.2, 23.27], [1.62, 3.23, 23.29], [0.0, 2.59, 24.18], [0.0, 0.62, 24.23], [0.0, 0.0, 26.06], [0.0, 3.23, 26.05], [1.62, 2.75, 27.09], [1.62, 0.65, 27.0], [0.0, 4.86, 41.47], [1.62, 3.99, 40.21], [1.62, 0.53, 38.97], [0.0, 4.93, 36.56], [1.62, 4.06, 35.3], [1.62, 0.59, 34.05], [0.0, 4.98, 31.63], [1.62, 4.13, 30.42], [1.62, 0.63, 29.02], [1.62, 2.26, 41.47], [0.0, 1.38, 40.21], [3.23, 3.13, 38.97], [1.62, 2.33, 36.56], [0.0, 1.46, 35.3], [0.0, 3.19, 34.05], [1.62, 2.36, 31.63], [0.0, 1.5, 30.37], [0.0, 3.27, 29.26]], "relaxed_positions_A": [[1.61, 5.03, 6.85], [1.61, 3.22, 6.53], [3.23, 2.61, 7.33], [3.23, 0.64, 7.46], [3.23, 5.19, 9.36], [3.23, 3.23, 9.29], [1.62, 2.62, 10.2], [1.61, 0.64, 10.24], [1.62, 0.0, 12.09], [1.62, 3.23, 12.09], [3.23, 2.6, 13.02], [3.23, 0.63, 13.02], [3.23, 0.0, 14.89], [3.23, 3.23, 14.89], [1.62, 2.6, 15.82], [1.62, 0.63, 15.82], [1.62, 0.0, 17.69], [1.62, 3.23, 17.69], [3.23, 2.6, 18.62], [3.23, 0.63, 18.62], [3.23, 0.0, 20.49], [3.23, 3.23, 20.49], [1.62, 2.6, 21.42], [1.62, 0.63, 21.42], [1.62, 5.2, 23.28], [1.62, 3.23, 23.28], [0.0, 2.59, 24.19], [0.0, 0.62, 24.23], [0.0, 0.01, 26.08], [0.0, 3.25, 26.04], [1.62, 2.78, 27.11], [1.62, 0.68, 27.0], [0.0, 4.84, 41.51], [1.62, 3.97, 40.25], [1.61, 0.51, 39.01], [0.0, 4.91, 36.6], [1.62, 4.04, 35.35], [1.62, 0.57, 34.1], [0.0, 4.98, 31.65], [1.62, 4.14, 30.46], [1.62, 0.63, 29.03], [1.62, 2.24, 41.51], [0.0, 1.36, 40.25], [3.23, 3.11, 39.01], [1.62, 2.31, 36.6], [0.0, 1.44, 35.35], [0.0, 3.17, 34.1], [1.62, 2.35, 31.65], [0.0, 1.5, 30.39], [0.0, 3.29, 29.31]], "largest_force_eV_per_A": 0.018}, "notes_on_the_results": {"warnings": ["The Fermi level has reached r²SCAN's own conduction band, whose carriers hold it back, so the barriers are less sure. The edges are read just behind the relaxed atoms.", "A negative barrier's size isn't reliable, since the edges were corrected after the charge had settled, and the k-mesh misses the band's extremum. It means that there is little or no barrier, and that the other is about the gap."]}, "run_times": ["structure search with the learned potential PET-MAD and D3 (50 atoms): 131 s on 16 vCPUs (AMD EPYC).", "r²SCAN+rVV10 potentials and edges of a bulk crystal in our DFT code (4 atoms): 4 s on 16 vCPUs (AMD EPYC).", "HSE06 band edges of a bulk crystal in our DFT code (4 atoms): 13 s on 16 vCPUs (Intel Xeon).", "r²SCAN+rVV10 relaxation of a slab in our DFT code, 3 runs (18 to 50 atoms): 29 to 116 s each on 16 vCPUs (AMD EPYC).", "r²SCAN+rVV10 single point of a slab in our DFT code, 3 runs (18 to 50 atoms): 15 to 75 s each on 16 vCPUs (AMD EPYC, Intel Xeon)."]}